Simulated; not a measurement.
{"material": "Pm-3m FeCo(110) on R-3m CuGaO₂(01-12)", "family": "metals on semiconductors and insulators", "design": {"substrate": "CuGaO2", "film": "FeCo", "fit": 1}, "method": "One abrupt interface between two stoichiometric slabs in vacuum, at 0 K, with the film strained to the substrate. Indices are on the axes of each space group's standard setting. Each crystal was relaxed beforehand in r²SCAN+rVV10 in VASP. The learned potential PET-MAD ranked its faces and endings, and with D3 chose the arrangement, and but for magnetic metals and some other magnets set the film's thinning and inner displacements and each slab's far face, which DFT holds as they are. r²SCAN+rVV10 in our DFT code (PAW, 480 eV, dipole correction) relaxed up to 6 Å on each side of the interface, and the same atoms of each slab alone, for up to three pairs of endings. The values are those of the pair with the highest work of separation less the cost of its two cuts, which is the potential's less what the bare slabs gain in DFT. Band edges are those of the unstrained bulk crystals in HSE06, plus any spin–orbit shift from r²SCAN in VASP, lined up by the atoms' potentials in each slab's middle, and followed to the interface along any field there.", "check_against_measurements": {"summary": "The barriers were compared with published measurements on 249 pairs, whatever face was measured and with a pair's two barriers related by its measured gap, and were 0.45 eV off for electrons and 0.53 for holes (root mean square), with the largest misses on wide gaps. Their differences between two substrates under one metal beat predicting none, though for electrons only narrowly without the gaps of over 5 eV, but those between two metals on one substrate didn't: they were 0.44 eV off against 0.38, though 70% of those measured at 0.2 eV or more had the right sign. The works were compared with those of 62 pairs, mostly from liquid drops on ceramics or glass and then raised by 28% (the median by which the solid metals' calculated surface energies exceed their liquids' measured surface tensions), and were 0.76 J/m² too high on average, most of all on nitrides, SiC and diamond, and their differences were worse than predicting none (1.04 against 0.54 J/m²). The dipole is unchecked. Where two metals' barriers were calculated to differ by 0.65 eV or more, the measured difference was typically a third of that, so a ranking of metals is the calculation's, and may not hold in real contacts. The 25 electron barriers that were calculated at 0.6 eV or less, with 1.5 eV or more for holes, were 0.5 eV too low on average. About a fifth of the library was added after this comparison: most of its magnets, ordered alloys and semimetals, every crystal of over 24 atoms, and those with Pr, Nd or a noble gas. Eleven electron barriers with those metals, seven of them Cr's, were then 0.77 eV off, or 0.43 without Cr on BN, which was 2.2 eV too low. Three more were stopped unfinished.", "properties": {"electron barrier": {"bar": "missed, with an error in a change of substrate of 0.63 eV, against a bar of 0.40 and 1.31 for predicting no change", "least_change_taken_as_resolved": "0.65 eV"}, "hole barrier": {"bar": "missed, with an error in a change of substrate of 0.80 eV, against a bar of 0.40 and 1.71 for predicting no change", "least_change_taken_as_resolved": "0.8 eV"}}, "failed": {"a barrier's change between two metals on one substrate": "an error of 0.44 eV, against a bar of 0.40 and 0.38 for predicting no change", "work of separation": "an error in a change of 1.04 J/m², against a bar of 0.45 and 0.54 for predicting no change"}}, "known_limit": "Against measurements of liquid metals on crystals with a gap, this method's works of separation did worse than predicting no change. They are those of ideal, clean faces, and can be many times the measured ones, above all on diamond, SiC and nitrides. Our DFT code often warns that a k-mesh, which is shifted off Γ, lacks the crystal's symmetry. For 107 bulk crystals with that warning, the HSE06 gaps were within 0.1 eV of VASP's. Its effect on the slabs is untested.", "warnings": ["Nothing tests how far the two crystals would react in time, or whether this interface could be grown. Other faces, endings or oxygen contents can give very different values."], "substrate": {"formula": "CuGaO2", "space_group": "R-3m", "lattice_lengths_A": [2.96, 2.96, 17.18], "face": "(01-12)", "cells_in_the_ending": 1, "outer_planes_before_relaxing": "O, CuGa at 0.5 Å, O at 1.1 Å, O at 2.5 Å", "on_the_relaxed_bare_face": "each element's outermost atom lies at a depth of 0.0 Å for O, 0.6 Å for Cu and 0.6 Å for Ga", "hse06_gap_eV": 2.44, "r2scan_rvv10_gap_without_spin_orbit_coupling_eV": 1.27, "spin_orbit_coupling_included": true, "bare_ionisation_energy_eV": 5.92, "bare_electron_affinity_eV": 3.48}, "film": {"formula": "FeCo", "space_group": "Pm-3m", "lattice_lengths_A": [2.828, 2.828, 2.828], "face": "(110)", "cells_in_the_ending": 1, "outer_planes_before_relaxing": "FeCo, FeCo at 2.0 Å", "on_the_relaxed_bare_face": "each element's outermost atom lies at a depth of 0.0 Å for Fe and 0.1 Å for Co", "note": "The lattice lengths are the unstrained crystal's, and the bare levels the strained film's.", "bare_work_function_eV": 4.95}, "fit": "3 cells of FeCo(110) on 2 of CuGaO₂(01-12), with [001] along [2-1-10], in 35.4 Å² and 108 atoms; the film is strained by +4.7% and −0.4% in the plane and −2.4% along its normal", "values": {"electron_barrier_eV": 0.86, "hole_barrier_eV": 1.58, "work_of_separation_J_per_m2": 1.74, "shortest_distance_across_A": 2.02, "interface_dipole_eV": 0.61}, "standard_errors": {}, "definitions": {"electron_barrier_eV": "The substrate's conduction edge less the Fermi level.", "hole_barrier_eV": "The Fermi level less the substrate's valence edge.", "work_of_separation_J_per_m2": "The energy to part the interface into two relaxed slabs, with the film still strained.", "shortest_distance_across_A": "The shortest distance between an atom of the substrate and one of the film.", "interface_dipole_eV": "How far joining raises the film's levels against the substrate's, from where a common vacuum level puts them."}, "search": ["the learned potential PET-MAD, with D3's dispersion, relaxed 32 placings, and has a work of separation of 2.17 J/m² for this one", "CuGaO₂ ends, before relaxing and in one cell of its face, in O, CuGa at 0.5 Å, O at 1.1 Å, O at 2.5 Å", "FeCo ends, before relaxing and in one cell of its face, in FeCo, FeCo at 2.0 Å", "the potential has no spin, and was given Cr in place of Fe and Ni in place of Co", "in the search, ferromagnetic FeCo kept its bulk's structure throughout"], "other_endings": [], "bonding": "shortest distance across 2.02 Å (Fe–O, the film's atom first); contacts within 1.17 times their covalent radii and 0.7 Å of both atoms' shortest: Fe–O 5.7 per nm² at 2.02–2.06 Å, Co–Ga 5.7 per nm² at 2.47–2.82 Å, Fe–Cu 5.7 per nm² at 2.56–2.66 Å, Co–Cu 5.7 per nm² at 2.83 Å", "structure": {"cell_A": [[2.96, 0.0, 0.0], [0.0, 11.953, 0.0], [0.0, 0.0, 46.08]], "symbols": "O Cu Ga O O Cu Ga O O Cu Ga O O Cu Ga O O Cu Ga O O Cu Ga O O Cu Ga O O Cu Ga O O Cu Ga O O Cu Ga O O Cu Ga O O Cu Ga O O Cu Ga O O Cu Ga O O Cu Ga O O Cu Ga O O Cu Ga O O Cu Ga O Fe Co Fe Co Fe Co Fe Co Fe Co Fe Co Fe Co Fe Co Fe Co Fe Co Fe Co Fe Co Fe Co Fe Co Fe Co Fe Co Fe Co Fe Co", "substrate_atoms": 72, "positions_from_the_learned_potential_A": [[2.96, 1.85, 6.91], [0.0, 0.08, 7.48], [1.48, 2.86, 7.5], [0.0, 4.23, 7.86], [1.48, 2.61, 9.41], [1.48, 0.84, 9.91], [2.96, 3.85, 9.85], [1.48, 5.04, 10.39], [0.0, 3.35, 11.79], [0.0, 1.58, 12.32], [1.48, 4.57, 12.32], [2.96, 5.78, 12.85], [1.48, 4.09, 14.24], [1.48, 2.31, 14.77], [0.0, 5.3, 14.77], [1.48, 0.54, 15.3], [0.0, 4.82, 16.7], [0.0, 3.04, 17.23], [1.48, 0.06, 17.23], [2.96, 1.27, 17.76], [1.48, 5.55, 19.16], [1.48, 3.78, 19.69], [0.0, 0.79, 19.69], [1.48, 2.0, 20.22], [0.0, 0.31, 21.61], [0.0, 4.51, 22.14], [1.48, 1.52, 22.14], [0.0, 2.73, 22.65], [1.48, 1.01, 24.05], [1.48, 5.24, 24.53], [2.96, 2.3, 24.54], [1.48, 3.48, 25.11], [0.0, 1.74, 26.39], [2.95, 11.9, 26.82], [1.48, 2.85, 27.07], [0.0, 4.06, 27.5], [2.96, 7.83, 6.91], [0.0, 6.06, 7.48], [1.48, 8.84, 7.5], [0.0, 10.2, 7.86], [1.48, 8.59, 9.41], [1.48, 6.81, 9.91], [2.96, 9.82, 9.85], [1.48, 11.01, 10.39], [0.0, 9.33, 11.79], [0.0, 7.55, 12.32], [1.48, 10.54, 12.32], [2.96, 11.76, 12.85], [1.48, 10.06, 14.24], [1.48, 8.29, 14.77], [0.0, 11.28, 14.77], [1.48, 6.51, 15.3], [0.0, 10.79, 16.7], [0.0, 9.02, 17.23], [1.48, 6.03, 17.23], [2.96, 7.25, 17.76], [1.48, 11.53, 19.16], [1.48, 9.75, 19.69], [0.0, 6.77, 19.69], [1.48, 7.98, 20.22], [0.0, 6.28, 21.61], [0.0, 10.49, 22.14], [1.48, 7.5, 22.14], [2.96, 8.73, 22.69], [1.48, 7.04, 24.05], [1.48, 11.21, 24.75], [2.96, 8.27, 24.6], [1.48, 9.42, 25.33], [2.96, 7.54, 26.4], [0.0, 5.94, 27.48], [1.48, 8.42, 27.26], [2.96, 10.65, 28.16], [0.0, 5.93, 39.17], [1.48, 7.92, 39.17], [0.0, 7.92, 37.22], [1.48, 5.93, 37.22], [0.0, 5.93, 35.26], [1.48, 7.92, 35.26], [0.0, 7.92, 33.31], [1.48, 5.93, 33.31], [0.0, 5.93, 31.36], [1.48, 7.92, 31.36], [0.0, 7.92, 29.41], [1.48, 5.93, 29.41], [0.0, 1.94, 39.17], [1.48, 3.93, 39.17], [0.0, 3.93, 37.22], [1.48, 1.94, 37.22], [0.0, 1.94, 35.26], [1.48, 3.93, 35.26], [0.0, 3.93, 33.31], [1.48, 1.94, 33.31], [0.0, 1.94, 31.36], [1.48, 3.93, 31.36], [0.0, 3.93, 29.41], [1.48, 1.94, 29.41], [0.0, 9.91, 39.17], [1.48, 11.9, 39.17], [0.0, 11.9, 37.22], [1.48, 9.91, 37.22], [0.0, 9.91, 35.26], [1.48, 11.9, 35.26], [0.0, 11.9, 33.31], [1.48, 9.91, 33.31], [0.0, 9.91, 31.36], [1.48, 11.9, 31.36], [0.0, 11.9, 29.41], [1.48, 9.91, 29.41]], "relaxed_positions_A": [[2.96, 1.85, 6.91], [0.0, 0.08, 7.48], [1.48, 2.86, 7.5], [0.0, 4.23, 7.86], [1.48, 2.61, 9.41], [1.48, 0.84, 9.91], [2.96, 3.85, 9.85], [1.48, 5.04, 10.39], [0.0, 3.35, 11.79], [0.0, 1.58, 12.32], [1.48, 4.57, 12.32], [2.96, 5.78, 12.85], [1.48, 4.09, 14.24], [1.48, 2.31, 14.77], [0.0, 5.3, 14.77], [1.48, 0.54, 15.3], [0.0, 4.82, 16.7], [0.0, 3.04, 17.23], [1.48, 0.06, 17.23], [2.96, 1.27, 17.76], [1.48, 5.55, 19.16], [1.48, 3.78, 19.69], [0.0, 0.79, 19.69], [1.48, 2.0, 20.22], [0.0, 0.31, 21.61], [0.0, 4.51, 22.14], [1.48, 1.52, 22.14], [-0.0, 2.74, 22.64], [1.48, 1.04, 24.04], [1.48, 5.26, 24.6], [2.96, 2.3, 24.55], [1.48, 3.48, 25.11], [0.0, 1.76, 26.41], [2.96, 11.93, 26.86], [1.48, 2.9, 27.06], [0.0, 4.13, 27.52], [2.96, 7.83, 6.91], [0.0, 6.06, 7.48], [1.48, 8.84, 7.5], [0.0, 10.2, 7.86], [1.48, 8.59, 9.41], [1.48, 6.81, 9.91], [2.96, 9.82, 9.85], [1.48, 11.01, 10.39], [0.0, 9.33, 11.79], [0.0, 7.55, 12.32], [1.48, 10.54, 12.32], [2.96, 11.76, 12.85], [1.48, 10.06, 14.24], [1.48, 8.29, 14.77], [0.0, 11.28, 14.77], [1.48, 6.51, 15.3], [0.0, 10.79, 16.7], [0.0, 9.02, 17.23], [1.48, 6.03, 17.23], [2.96, 7.25, 17.76], [1.48, 11.53, 19.16], [1.48, 9.75, 19.69], [0.0, 6.77, 19.69], [1.48, 7.98, 20.22], [0.0, 6.28, 21.61], [0.0, 10.49, 22.14], [1.48, 7.5, 22.14], [2.96, 8.72, 22.68], [1.48, 7.03, 24.08], [1.48, 11.23, 24.62], [2.96, 8.25, 24.62], [1.48, 9.45, 25.18], [2.96, 7.73, 26.54], [0.0, 5.95, 27.13], [1.48, 8.92, 27.14], [2.96, 10.26, 27.6], [0.0, 5.37, 39.2], [1.48, 7.36, 39.2], [0.0, 7.36, 37.25], [1.48, 5.37, 37.25], [0.0, 5.37, 35.3], [1.48, 7.36, 35.3], [0.0, 7.36, 33.34], [1.48, 5.37, 33.34], [0.0, 5.37, 31.35], [1.48, 7.36, 31.39], [0.0, 7.39, 29.37], [1.48, 5.45, 29.49], [0.0, 1.39, 39.2], [1.48, 3.38, 39.2], [0.0, 3.38, 37.25], [1.48, 1.39, 37.25], [0.0, 1.39, 35.3], [1.48, 3.38, 35.3], [0.0, 3.38, 33.33], [1.48, 1.39, 33.33], [0.0, 1.37, 31.33], [1.48, 3.38, 31.36], [0.0, 3.36, 29.39], [1.48, 1.39, 29.45], [0.0, 9.36, 39.2], [1.48, 11.35, 39.2], [0.0, 11.35, 37.25], [1.48, 9.36, 37.25], [0.0, 9.36, 35.3], [1.48, 11.35, 35.3], [0.0, 11.35, 33.33], [1.48, 9.36, 33.35], [0.0, 9.36, 31.4], [1.48, 11.35, 31.37], [0.0, 11.34, 29.35], [1.48, 9.31, 29.58]], "largest_force_eV_per_A": 0.031}, "run_times": ["structure search with the learned potential PET-MAD and D3 (108 atoms): 281 s on 16 vCPUs (AMD EPYC).", "r²SCAN+rVV10 potentials and edges of a bulk crystal in our DFT code (4 atoms): 4 s on 16 vCPUs (AMD EPYC).", "HSE06 band edges of a bulk crystal in our DFT code (4 atoms): 13 s on 16 vCPUs (Intel Xeon).", "r²SCAN+rVV10 relaxation of a slab in our DFT code, 4 runs (36 to 108 atoms): 58 to 3,888 s each on 16 vCPUs (AMD EPYC, Intel Xeon).", "r²SCAN+rVV10 single point of a slab in our DFT code (108 atoms): 770 s on 60 vCPUs (Intel Xeon).", "r²SCAN+rVV10 single point of a slab in our DFT code, 2 runs (36 to 72 atoms): 53 to 143 s each on 16 vCPUs (Intel Xeon)."]}